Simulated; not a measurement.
{"series": "Adsorption of ClF3 on monoclinic ZrO₂(-111)", "what_changes": "how the surface is ended", "about": "These values are gathered from the members' own records, and the series may have further members that aren't given here. A pair of members is compared in the methods that have both. The methods disagree on it if two put it in opposite orders, each by more than any stated margin, and it's otherwise too close to tell if one is within that margin. Signs are counted likewise. A percentage is null where the mean size is within the margin. Agreement between methods doesn't show that they're right.", "quantities": [{"quantity": "adsorption energy, in eV", "methods_and_checks": ["Plane-wave PAW DFT, with one adsorbate in a periodic slab's cell. A learned potential proposed the poses, r²SCAN+rVV10 relaxed the best, and the other functionals took its lowest structure, which they relaxed again on metals and left as it was elsewhere, so another form may be lower in them. Each value is for the lowest structure found in which the adsorbate stays whole, counted from the clean slab and the free adsorbate, and is negative for binding. A member that reacted in every start, or in effect in its lowest structure, is missing. Reactions weren't searched for and no barrier was calculated, so a member with no remark on a lower product may be only metastable too. Members can also differ in their cell, as each one's coverage shows, and unlike surfaces in their slab's thickness and in how fully they're ended."], "members": [{"member": "bare monoclinic ZrO₂(-111)", "note": "0.8 per nm²; F bonded to the surface's Zr at 2.25 Å; the search also met a lower product of a reaction, at -4.23 eV in r²SCAN+rVV10; its class is unchecked against measurements", "r²SCAN+rVV10": -1.86, "rev-vdW-DF2": -1.74, "RPBE-D3": -1.35, "HSE06-D3": -1.53, "ωB97M-V": -1.36}, {"member": "fluorinated monoclinic ZrO₂(-111), with 18.0 F per nm²", "note": "0.8 per nm²; F bonded to the surface's Zr at 2.13 Å, with 1 Cl–F bond much stretched, with 1 Zr–F bond of the slab opened; counted from a metastable form of the clean slab; its class is unchecked against measurements; its own record has a doubt", "r²SCAN+rVV10": -0.94, "rev-vdW-DF2": -0.72, "RPBE-D3": -0.36, "HSE06-D3": -0.82, "ωB97M-V": -0.93}, {"member": "hydroxylated monoclinic ZrO₂(-111), with 4.5 bridging OH per nm²", "note": "0.8 per nm²; F bonded to the surface's Zr at 2.15 Å, hydrogen-bonded; the search also met a lower product of a reaction, at -3.01 eV in r²SCAN+rVV10; its class is unchecked against measurements", "r²SCAN+rVV10": -1.68, "rev-vdW-DF2": -1.57, "RPBE-D3": -1.23, "HSE06-D3": -1.4, "ωB97M-V": -1.25}], "agreement": {"margin": 0.05, "all methods": {"on_each_member's_sign": {"agree": 3, "disagree": 0}, "on_each_pair's_order": {"agree": 3, "disagree": 0}}, "rev-vdW-DF2 against r²SCAN+rVV10": {"on_each_member's_sign": {"agree": 3, "disagree": 0}, "on_each_pair's_order": {"agree": 3, "disagree": 0}, "mean_difference": 0.15, "mean_absolute_difference_as_percent_of_the_mean_size": 10.0, "mean_absolute_difference_in_changes_between_members_as_percent_of_their_mean_size": 12.0}, "RPBE-D3 against r²SCAN+rVV10": {"on_each_member's_sign": {"agree": 3, "disagree": 0}, "on_each_pair's_order": {"agree": 3, "disagree": 0}, "mean_difference": 0.513, "mean_absolute_difference_as_percent_of_the_mean_size": 34.4, "mean_absolute_difference_in_changes_between_members_as_percent_of_their_mean_size": 14.1}, "HSE06-D3 against r²SCAN+rVV10": {"on_each_member's_sign": {"agree": 3, "disagree": 0}, "on_each_pair's_order": {"agree": 3, "disagree": 0}, "mean_difference": 0.243, "mean_absolute_difference_as_percent_of_the_mean_size": 16.3, "mean_absolute_difference_in_changes_between_members_as_percent_of_their_mean_size": 22.8}, "ωB97M-V against r²SCAN+rVV10": {"on_each_member's_sign": {"agree": 3, "disagree": 0}, "on_each_pair's_order": {"agree": 3, "disagree": 0}, "mean_difference": 0.313, "mean_absolute_difference_as_percent_of_the_mean_size": 21.0, "mean_absolute_difference_in_changes_between_members_as_percent_of_their_mean_size": 53.3}}}]}